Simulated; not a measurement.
{"material": "P4/nmm LaSF(001) on P6₃/mmc BN(0001)", "family": "junctions of semiconductors and insulators", "design": {"substrate": "BN", "film": "LaSF", "fit": 1}, "method": "One abrupt interface between two stoichiometric slabs in vacuum, at 0 K, with the film strained to the substrate. Indices are on the axes of each space group's standard setting. Each crystal was relaxed beforehand in r²SCAN+rVV10 in VASP. The learned potential PET-MAD ranked its faces and endings, and with D3 chose the arrangement, and but for magnetic metals and some other magnets set the film's thinning and inner displacements and each slab's far face, which DFT holds as they are. r²SCAN+rVV10 in our DFT code (PAW, 480 eV, dipole correction) relaxed up to 6 Å on each side of the interface, and the same atoms of each slab alone, for up to three pairs of endings. The values are those of the pair with the highest work of separation less the cost of its two cuts, which is the potential's less what the bare slabs gain in DFT. Band edges are those of the unstrained bulk crystals in HSE06, plus any spin–orbit shift from r²SCAN in VASP, lined up by the atoms' potentials in each slab's middle, and followed to the interface along any field there.", "check_against_measurements": {"summary": "The valence offsets were compared with published measurements on 103 pairs, whatever face was measured, and the conduction offsets on 40, many of them derived from measured gaps. They were 0.91 and 0.93 eV off (root mean square). Half of the valence offsets were within 0.38 eV, but 19 missed by over 1 eV, and the worst by 3.9 eV. Sorted afterwards, those with a face that is said to be made neutral by a partly filled plane, or with a warning of a field, did no better than predicting no change, and those with a gap of over 6 eV were about 1.2 eV off. The work and the dipole are unchecked. About a fifth of the library was added after this comparison: most of its magnets, ordered alloys and semimetals, every crystal of over 24 atoms, and those with Pr, Nd or a noble gas.", "properties": {"valence offset": {"bar": "missed, with a mean error in a change of 0.92 eV, against a bar of 0.35 and 1.76 for predicting no change", "least_change_taken_as_resolved": "0.95 eV"}, "conduction offset": {"bar": "missed, with a mean error in a change of 0.70 eV, against a bar of 0.35 and 1.42 for predicting no change", "least_change_taken_as_resolved": "0.95 eV"}}}, "warnings": ["Nothing tests how far the two crystals would react in time, or whether this interface could be grown. Other faces, endings or oxygen contents can give very different values."], "substrate": {"formula": "BN", "space_group": "P6_3/mmc", "lattice_lengths_A": [2.502, 2.502, 6.471], "face": "(0001)", "cells_in_the_ending": 1, "outer_planes_before_relaxing": "BN, BN at 3.2 Å", "on_the_relaxed_bare_face": "each element's outermost atom lies at a depth of 0.0 Å for B and 0.0 Å for N", "hse06_gap_eV": 5.52, "r2scan_rvv10_gap_without_spin_orbit_coupling_eV": 4.72, "spin_orbit_coupling_included": false, "bare_ionisation_energy_eV": 6.58, "bare_electron_affinity_eV": 1.07}, "film": {"formula": "LaSF", "space_group": "P4/nmm", "lattice_lengths_A": [4.039, 4.039, 6.932], "face": "(001)", "cells_in_the_ending": 1, "outer_planes_before_relaxing": "S, La at 0.8 Å, F₂ at 2.4 Å", "on_the_relaxed_bare_face": "each element's outermost atom lies at a depth of 0.0 Å for S, 0.9 Å for La and 2.5 Å for F", "note": "The lattice lengths are the unstrained crystal's, and the bare levels the strained film's.", "hse06_gap_eV": 2.35, "r2scan_rvv10_gap_without_spin_orbit_coupling_eV": 1.82, "spin_orbit_coupling_included": true, "bare_ionisation_energy_eV": 7.0, "bare_electron_affinity_eV": 4.65}, "fit": "5 cells of LaSF(001) on 15 of BN(0001), with [2-10] along [7-5-20], in 81.3 Å² and 270 atoms; the film is strained by +1.8% and −2.0% in the plane and +0.2% along its normal", "values": {"valence_offset_eV": -0.06, "conduction_offset_eV": -3.23, "work_of_separation_J_per_m2": 0.3, "shortest_distance_across_A": 3.43, "interface_dipole_eV": 0.35, "alignment": "between types I and II, as the two valence edges are nearly level"}, "standard_errors": {}, "definitions": {"valence_offset_eV": "The film's valence edge less the substrate's.", "conduction_offset_eV": "The film's conduction edge less the substrate's.", "work_of_separation_J_per_m2": "The energy to part the interface into two relaxed slabs, with the film still strained.", "shortest_distance_across_A": "The shortest distance between an atom of the substrate and one of the film.", "interface_dipole_eV": "How far joining raises the film's levels against the substrate's, from where a common vacuum level puts them."}, "search": ["the learned potential PET-MAD, with D3's dispersion, relaxed 32 placings, and has a work of separation of 0.29 J/m² for this one", "BN ends, before relaxing and in one cell of its face, in BN, BN at 3.2 Å", "LaSF ends, before relaxing and in one cell of its face, in S, La at 0.8 Å, F₂ at 2.4 Å"], "other_endings": [], "bonding": "shortest distance across 3.43 Å (S–B, the film's atom first); contacts within 1.17 times their covalent radii and 0.7 Å of both atoms' shortest: none", "structure": {"cell_A": [[-2.502, 8.668, 0.0], [-8.758, -2.167, 0.0], [0.0, 0.0, 53.76]], "symbols": "B N B N B N B N B N B N B N B N B N B N B N B N B N B N B N B N B N B N B N B N B N B N B N B N B N B N B N B N B N B N B N B N B N B N B N B N B N B N B N B N B N B N B N B N B N B N B N B N B N B N B N B N B N B N B N B N B N B N B N B N B N B N B N B N B N B N B N B N B N B N B N B N B N B N B N B N B N B N B N B N B N B N B N B N B N B N B N B N B N B N S La F F La S S La F F La S S La F F La S S La F F La S S La F F La S S La F F La S S La F F La S S La F F La S S La F F La S S La F F La S S La F F La S S La F F La S S La F F La S S La F F La S S La F F La S", "substrate_atoms": 180, "positions_from_the_learned_potential_A": [[-7.49, 1.44, 7.42], [-6.24, 0.72, 7.42], [-6.27, 0.71, 10.74], [-7.52, 1.44, 10.74], [-7.51, 1.44, 14.11], [-6.26, 0.72, 14.11], [-6.26, 0.72, 17.34], [-7.51, 1.44, 17.34], [-7.49, 1.45, 20.71], [-6.24, 0.73, 20.7], [-6.25, 0.73, 24.03], [-7.5, 1.45, 24.05], [-8.74, 3.61, 7.42], [-7.49, 2.89, 7.42], [-7.52, 2.88, 10.74], [-8.77, 3.6, 10.74], [-8.76, 3.61, 14.11], [-7.51, 2.89, 14.11], [-7.51, 2.89, 17.34], [-8.76, 3.61, 17.34], [-8.75, 3.62, 20.71], [-7.5, 2.9, 20.7], [-7.5, 2.9, 24.03], [-8.75, 3.62, 24.06], [-9.99, 5.78, 7.42], [-8.74, 5.06, 7.42], [-8.77, 5.05, 10.74], [-10.02, 5.77, 10.74], [-10.01, 5.78, 14.11], [-8.76, 5.06, 14.11], [-8.76, 5.06, 17.34], [-10.01, 5.78, 17.34], [-10.0, 5.78, 20.7], [-8.75, 5.06, 20.7], [-8.75, 5.07, 24.06], [-10.0, 5.79, 24.01], [-4.99, 1.44, 7.42], [-3.74, 0.72, 7.42], [-3.76, 0.71, 10.74], [-5.01, 1.44, 10.74], [-5.0, 1.44, 14.11], [-3.75, 0.72, 14.11], [-3.75, 0.72, 17.34], [-5.0, 1.44, 17.34], [-4.99, 1.45, 20.71], [-3.74, 0.73, 20.7], [-3.74, 0.73, 24.01], [-5.0, 1.45, 24.0], [-6.24, 3.61, 7.42], [-4.99, 2.89, 7.42], [-5.01, 2.88, 10.74], [-6.27, 3.6, 10.74], [-6.26, 3.61, 14.11], [-5.0, 2.89, 14.11], [-5.0, 2.89, 17.34], [-6.26, 3.61, 17.34], [-6.25, 3.62, 20.71], [-4.99, 2.9, 20.7], [-5.0, 2.9, 24.0], [-6.25, 3.62, 23.97], [-7.49, 5.78, 7.42], [-6.24, 5.06, 7.42], [-6.27, 5.05, 10.74], [-7.52, 5.77, 10.74], [-7.51, 5.78, 14.11], [-6.26, 5.06, 14.11], [-6.26, 5.06, 17.34], [-7.51, 5.78, 17.34], [-7.5, 5.79, 20.7], [-6.25, 5.06, 20.7], [-6.25, 5.06, 24.02], [-7.5, 5.79, 24.07], [-6.24, -0.72, 7.42], [-7.49, 7.22, 7.42], [-7.52, 7.21, 10.74], [-6.27, -0.73, 10.74], [-6.26, -0.72, 14.11], [-7.51, 7.22, 14.11], [-7.51, 7.22, 17.34], [-6.26, -0.72, 17.34], [-6.25, -0.71, 20.7], [-7.5, 7.23, 20.7], [-7.5, 7.24, 24.06], [-6.25, -0.71, 24.07], [-2.49, 1.44, 7.42], [-1.23, 0.72, 7.42], [-1.26, 0.71, 10.74], [-2.51, 1.44, 10.74], [-2.5, 1.44, 14.11], [-1.25, 0.72, 14.11], [-1.25, 0.72, 17.34], [-2.5, 1.44, 17.34], [-2.49, 1.45, 20.7], [-1.24, 0.73, 20.7], [-1.24, 0.73, 24.01], [-2.49, 1.46, 23.98], [-3.74, 3.61, 7.42], [-2.49, 2.89, 7.42], [-2.51, 2.88, 10.74], [-3.76, 3.6, 10.74], [-3.75, 3.61, 14.11], [-2.5, 2.89, 14.11], [-2.5, 2.89, 17.34], [-3.75, 3.61, 17.34], [-3.74, 3.62, 20.7], [-2.49, 2.89, 20.7], [-2.49, 2.9, 23.99], [-3.75, 3.62, 24.03], [-4.99, 5.78, 7.42], [-3.74, 5.06, 7.42], [-3.76, 5.05, 10.74], [-5.01, 5.77, 10.74], [-5.0, 5.78, 14.11], [-3.75, 5.06, 14.11], [-3.75, 5.06, 17.34], [-5.0, 5.78, 17.34], [-4.99, 5.78, 20.7], [-3.74, 5.06, 20.7], [-3.75, 5.07, 24.02], [-5.0, 5.79, 24.03], [-3.74, -0.72, 7.42], [-4.99, 7.22, 7.42], [-5.01, 7.21, 10.74], [-3.76, -0.73, 10.74], [-3.75, -0.72, 14.11], [-5.0, 7.22, 14.11], [-5.0, 7.22, 17.34], [-3.75, -0.72, 17.34], [-3.74, -0.72, 20.71], [-4.99, 7.23, 20.7], [-5.0, 7.23, 24.04], [-3.74, -0.71, 24.01], [-8.74, -0.72, 7.42], [-7.49, -1.44, 7.42], [-7.52, -1.45, 10.74], [-8.77, -0.73, 10.74], [-8.76, -0.72, 14.11], [-7.51, -1.44, 14.11], [-7.51, -1.44, 17.34], [-8.76, -0.72, 17.34], [-8.75, -0.72, 20.71], [-7.5, -1.44, 20.7], [-7.5, -1.44, 24.04], [-8.75, -0.71, 24.0], [-1.23, 3.61, 7.42], [-8.74, 0.72, 7.42], [-8.77, 0.71, 10.74], [-1.26, 3.6, 10.74], [-1.25, 3.61, 14.11], [-8.76, 0.72, 14.11], [-8.76, 0.72, 17.34], [-1.25, 3.61, 17.34], [-1.24, 3.62, 20.7], [-8.75, 0.73, 20.7], [-8.75, 0.73, 24.01], [-1.24, 3.62, 23.96], [-2.49, 5.78, 7.42], [-9.99, 2.89, 7.42], [-10.02, 2.88, 10.74], [-2.51, 5.77, 10.74], [-2.5, 5.78, 14.11], [-10.01, 2.89, 14.11], [-10.01, 2.89, 17.34], [-2.5, 5.78, 17.34], [-2.49, 5.78, 20.71], [-10.0, 2.89, 20.7], [-10.0, 2.9, 23.99], [-2.5, 5.79, 23.98], [-3.74, 7.95, 7.42], [-2.49, 7.22, 7.42], [-2.51, 7.21, 10.74], [-3.76, 7.94, 10.74], [-3.75, 7.95, 14.11], [-2.5, 7.22, 14.11], [-2.5, 7.22, 17.34], [-3.75, 7.95, 17.34], [-3.74, 7.95, 20.7], [-2.49, 7.23, 20.7], [-2.49, 7.23, 24.03], [-3.75, 7.96, 24.06], [-0.89, -0.04, 46.34], [-9.53, 0.6, 45.44], [-2.27, 1.47, 43.84], [-8.15, -0.91, 43.82], [-0.9, -0.04, 42.22], [-9.52, 0.61, 41.39], [-0.89, -0.04, 39.29], [-9.52, 0.61, 38.46], [-2.27, 1.48, 36.88], [-8.15, -0.91, 36.86], [-0.89, -0.04, 35.28], [-9.52, 0.61, 34.45], [-0.89, -0.04, 32.34], [-9.52, 0.61, 31.53], [-2.27, 1.48, 29.92], [-8.14, -0.9, 29.9], [-0.89, -0.04, 28.33], [-9.53, 0.61, 27.4], [-6.65, 0.39, 46.34], [-6.52, 3.2, 45.44], [-8.02, 1.91, 43.84], [-5.14, 1.69, 43.82], [-6.65, 0.39, 42.22], [-6.52, 3.21, 41.39], [-6.65, 0.39, 39.29], [-6.52, 3.21, 38.46], [-8.02, 1.91, 36.88], [-5.15, 1.69, 36.86], [-6.65, 0.39, 35.28], [-6.52, 3.21, 34.45], [-6.65, 0.39, 32.34], [-6.52, 3.21, 31.53], [-8.02, 1.91, 29.92], [-5.15, 1.69, 29.89], [-6.65, 0.39, 28.28], [-6.51, 3.22, 27.39], [-9.4, 3.43, 46.34], [-9.27, 6.24, 45.44], [-10.77, 4.94, 43.84], [-7.9, 4.72, 43.82], [-9.4, 3.43, 42.22], [-9.27, 6.24, 41.39], [-9.4, 3.43, 39.29], [-9.27, 6.25, 38.46], [-10.78, 4.95, 36.88], [-7.9, 4.73, 36.86], [-9.4, 3.43, 35.28], [-9.27, 6.24, 34.45], [-9.4, 3.43, 32.34], [-9.27, 6.25, 31.53], [-10.77, 4.94, 29.93], [-7.89, 4.73, 29.9], [-9.39, 3.43, 28.33], [-9.28, 6.24, 27.41], [-6.4, 6.03, 46.34], [-3.77, 0.17, 45.44], [-5.27, -1.13, 43.84], [-4.89, 7.32, 43.82], [-6.4, 6.03, 42.22], [-3.77, 0.18, 41.39], [-6.39, 6.03, 39.29], [-3.77, 0.18, 38.46], [-5.27, -1.12, 36.88], [-4.89, 7.33, 36.86], [-6.4, 6.03, 35.28], [-3.77, 0.18, 34.45], [-6.39, 6.03, 32.34], [-3.77, 0.18, 31.53], [-5.27, -1.12, 29.92], [-4.9, 7.33, 29.9], [-6.4, 6.04, 28.31], [-3.77, 0.18, 27.4], [-3.64, 2.99, 46.34], [-3.52, 5.8, 45.44], [-5.02, 4.51, 43.84], [-2.14, 4.29, 43.82], [-3.65, 2.99, 42.22], [-3.52, 5.81, 41.39], [-3.64, 2.99, 39.29], [-3.52, 5.81, 38.46], [-5.02, 4.51, 36.88], [-2.14, 4.29, 36.86], [-3.64, 2.99, 35.28], [-3.52, 5.81, 34.45], [-3.64, 2.99, 32.34], [-3.52, 5.81, 31.53], [-5.02, 4.51, 29.92], [-2.14, 4.29, 29.9], [-3.65, 3.0, 28.32], [-3.51, 5.82, 27.42]], "relaxed_positions_A": [[-7.49, 1.44, 7.42], [-6.24, 0.72, 7.42], [-6.27, 0.71, 10.74], [-7.52, 1.44, 10.74], [-7.51, 1.44, 14.11], [-6.26, 0.72, 14.11], [-6.26, 0.72, 17.34], [-7.51, 1.44, 17.34], [-7.5, 1.45, 20.67], [-6.25, 0.73, 20.67], [-6.25, 0.73, 23.99], [-7.5, 1.45, 24.0], [-8.74, 3.61, 7.42], [-7.49, 2.89, 7.42], [-7.52, 2.88, 10.74], [-8.77, 3.6, 10.74], [-8.76, 3.61, 14.11], [-7.51, 2.89, 14.11], [-7.51, 2.89, 17.34], [-8.76, 3.61, 17.34], [-8.75, 3.62, 20.67], [-7.5, 2.89, 20.67], [-7.5, 2.9, 23.99], [-8.75, 3.62, 24.02], [-9.99, 5.78, 7.42], [-8.74, 5.06, 7.42], [-8.77, 5.05, 10.74], [-10.02, 5.77, 10.74], [-10.01, 5.78, 14.11], [-8.76, 5.06, 14.11], [-8.76, 5.06, 17.34], [-10.01, 5.78, 17.34], [-10.0, 5.78, 20.67], [-8.75, 5.06, 20.67], [-8.75, 5.07, 24.0], [-10.0, 5.79, 23.96], [-4.99, 1.44, 7.42], [-3.74, 0.72, 7.42], [-3.76, 0.71, 10.74], [-5.01, 1.44, 10.74], [-5.0, 1.44, 14.11], [-3.75, 0.72, 14.11], [-3.75, 0.72, 17.34], [-5.0, 1.44, 17.34], [-5.0, 1.45, 20.67], [-3.74, 0.73, 20.67], [-3.74, 0.73, 23.99], [-5.0, 1.45, 23.99], [-6.24, 3.61, 7.42], [-4.99, 2.89, 7.42], [-5.01, 2.88, 10.74], [-6.27, 3.6, 10.74], [-6.26, 3.61, 14.11], [-5.0, 2.89, 14.11], [-5.0, 2.89, 17.34], [-6.26, 3.61, 17.34], [-6.25, 3.62, 20.67], [-5.0, 2.89, 20.67], [-5.0, 2.9, 23.98], [-6.25, 3.62, 23.94], [-7.49, 5.78, 7.42], [-6.24, 5.06, 7.42], [-6.27, 5.05, 10.74], [-7.52, 5.77, 10.74], [-7.51, 5.78, 14.11], [-6.26, 5.06, 14.11], [-6.26, 5.06, 17.34], [-7.51, 5.78, 17.34], [-7.5, 5.78, 20.67], [-6.25, 5.06, 20.67], [-6.25, 5.06, 23.97], [-7.5, 5.79, 24.0], [-6.24, -0.72, 7.42], [-7.49, 7.22, 7.42], [-7.52, 7.21, 10.74], [-6.27, -0.73, 10.74], [-6.26, -0.72, 14.11], [-7.51, 7.22, 14.11], [-7.51, 7.22, 17.34], [-6.26, -0.72, 17.34], [-6.25, -0.72, 20.67], [-7.5, 7.23, 20.67], [-7.5, 7.23, 23.99], [-6.25, -0.71, 24.0], [-2.49, 1.44, 7.42], [-1.23, 0.72, 7.42], [-1.26, 0.71, 10.74], [-2.51, 1.44, 10.74], [-2.5, 1.44, 14.11], [-1.25, 0.72, 14.11], [-1.25, 0.72, 17.34], [-2.5, 1.44, 17.34], [-2.49, 1.45, 20.67], [-1.24, 0.73, 20.67], [-1.24, 0.73, 23.99], [-2.49, 1.45, 23.99], [-3.74, 3.61, 7.42], [-2.49, 2.89, 7.42], [-2.51, 2.88, 10.74], [-3.76, 3.6, 10.74], [-3.75, 3.61, 14.11], [-2.5, 2.89, 14.11], [-2.5, 2.89, 17.34], [-3.75, 3.61, 17.34], [-3.74, 3.62, 20.67], [-2.49, 2.89, 20.67], [-2.49, 2.9, 23.98], [-3.75, 3.62, 24.02], [-4.99, 5.78, 7.42], [-3.74, 5.06, 7.42], [-3.76, 5.05, 10.74], [-5.01, 5.77, 10.74], [-5.0, 5.78, 14.11], [-3.75, 5.06, 14.11], [-3.75, 5.06, 17.34], [-5.0, 5.78, 17.34], [-5.0, 5.78, 20.67], [-3.74, 5.06, 20.67], [-3.74, 5.07, 24.0], [-5.0, 5.79, 23.99], [-3.74, -0.72, 7.42], [-4.99, 7.22, 7.42], [-5.01, 7.21, 10.74], [-3.76, -0.73, 10.74], [-3.75, -0.72, 14.11], [-5.0, 7.22, 14.11], [-5.0, 7.22, 17.34], [-3.75, -0.72, 17.34], [-3.74, -0.72, 20.67], [-5.0, 7.23, 20.67], [-5.0, 7.23, 23.99], [-3.74, -0.72, 23.96], [-8.74, -0.72, 7.42], [-7.49, -1.44, 7.42], [-7.52, -1.45, 10.74], [-8.77, -0.73, 10.74], [-8.76, -0.72, 14.11], [-7.51, -1.44, 14.11], [-7.51, -1.44, 17.34], [-8.76, -0.72, 17.34], [-8.75, -0.72, 20.67], [-7.5, -1.44, 20.67], [-7.5, -1.44, 23.99], [-8.75, -0.72, 23.99], [-1.23, 3.61, 7.42], [-8.74, 0.72, 7.42], [-8.77, 0.71, 10.74], [-1.26, 3.6, 10.74], [-1.25, 3.61, 14.11], [-8.76, 0.72, 14.11], [-8.76, 0.72, 17.34], [-1.25, 3.61, 17.34], [-1.24, 3.62, 20.67], [-8.75, 0.73, 20.67], [-8.75, 0.73, 23.99], [-1.24, 3.62, 23.96], [-2.49, 5.78, 7.42], [-9.99, 2.89, 7.42], [-10.02, 2.88, 10.74], [-2.51, 5.77, 10.74], [-2.5, 5.78, 14.11], [-10.01, 2.89, 14.11], [-10.01, 2.89, 17.34], [-2.5, 5.78, 17.34], [-2.49, 5.78, 20.67], [-10.0, 2.89, 20.67], [-10.0, 2.9, 23.97], [-2.49, 5.79, 23.96], [-3.74, 7.95, 7.42], [-2.49, 7.22, 7.42], [-2.51, 7.21, 10.74], [-3.76, 7.94, 10.74], [-3.75, 7.95, 14.11], [-2.5, 7.22, 14.11], [-2.5, 7.22, 17.34], [-3.75, 7.95, 17.34], [-3.74, 7.95, 20.67], [-2.49, 7.23, 20.67], [-2.49, 7.23, 23.98], [-3.74, 7.95, 24.01], [-0.89, -0.04, 46.27], [-9.53, 0.6, 45.37], [-2.27, 1.47, 43.77], [-8.15, -0.91, 43.74], [-0.9, -0.04, 42.14], [-9.52, 0.61, 41.32], [-0.89, -0.04, 39.22], [-9.52, 0.61, 38.39], [-2.27, 1.48, 36.8], [-8.15, -0.91, 36.79], [-0.89, -0.04, 35.2], [-9.52, 0.61, 34.37], [-0.89, -0.04, 32.27], [-9.52, 0.61, 31.44], [-2.27, 1.48, 29.87], [-8.15, -0.91, 29.84], [-0.89, -0.04, 28.25], [-9.52, 0.61, 27.37], [-6.65, 0.39, 46.27], [-6.52, 3.2, 45.37], [-8.02, 1.9, 43.77], [-5.15, 1.69, 43.74], [-6.65, 0.39, 42.14], [-6.52, 3.21, 41.32], [-6.65, 0.39, 39.22], [-6.52, 3.21, 38.39], [-8.02, 1.91, 36.8], [-5.15, 1.69, 36.79], [-6.65, 0.39, 35.2], [-6.52, 3.21, 34.37], [-6.65, 0.39, 32.27], [-6.52, 3.21, 31.44], [-8.02, 1.91, 29.87], [-5.15, 1.69, 29.84], [-6.65, 0.39, 28.25], [-6.52, 3.21, 27.37], [-9.4, 3.42, 46.27], [-9.28, 6.24, 45.37], [-10.77, 4.94, 43.77], [-7.9, 4.72, 43.74], [-9.4, 3.42, 42.14], [-9.27, 6.24, 41.32], [-9.4, 3.43, 39.22], [-9.27, 6.24, 38.39], [-10.78, 4.95, 36.8], [-7.9, 4.73, 36.79], [-9.4, 3.43, 35.2], [-9.27, 6.24, 34.37], [-9.4, 3.43, 32.27], [-9.27, 6.24, 31.44], [-10.78, 4.94, 29.87], [-7.9, 4.73, 29.84], [-9.4, 3.43, 28.25], [-9.28, 6.24, 27.37], [-6.4, 6.02, 46.27], [-3.77, 0.17, 45.37], [-5.27, -1.13, 43.77], [-4.9, 7.32, 43.74], [-6.4, 6.02, 42.14], [-3.77, 0.18, 41.32], [-6.4, 6.03, 39.22], [-3.77, 0.18, 38.39], [-5.27, -1.12, 36.8], [-4.9, 7.33, 36.79], [-6.4, 6.03, 35.2], [-3.77, 0.18, 34.37], [-6.4, 6.03, 32.27], [-3.77, 0.18, 31.44], [-5.27, -1.12, 29.87], [-4.9, 7.33, 29.84], [-6.4, 6.03, 28.25], [-3.77, 0.18, 27.37], [-3.65, 2.99, 46.27], [-3.52, 5.8, 45.37], [-5.02, 4.5, 43.77], [-2.14, 4.29, 43.74], [-3.65, 2.99, 42.14], [-3.52, 5.81, 41.32], [-3.64, 2.99, 39.22], [-3.52, 5.81, 38.39], [-5.02, 4.51, 36.8], [-2.14, 4.29, 36.79], [-3.65, 2.99, 35.2], [-3.52, 5.81, 34.37], [-3.64, 2.99, 32.27], [-3.52, 5.81, 31.44], [-5.02, 4.51, 29.87], [-2.14, 4.29, 29.84], [-3.64, 2.99, 28.25], [-3.52, 5.81, 27.37]], "largest_force_eV_per_A": 0.025}, "run_times": ["structure search with the learned potential PET-MAD and D3 (270 atoms): 1,206 s on 16 vCPUs (AMD EPYC).", "r²SCAN+rVV10 potentials and edges of a bulk crystal in our DFT code, 2 runs (4 to 6 atoms): 3 to 9 s each on 16 vCPUs (AMD EPYC, Intel Xeon).", "HSE06 band edges of a bulk crystal in our DFT code, 2 runs (4 to 6 atoms): 4 to 19 s each on 16 vCPUs (AMD EPYC, Intel Xeon).", "r²SCAN+rVV10 relaxation of a slab in our DFT code, 3 runs (90 to 270 atoms): 29 to 833 s each on 16 vCPUs (AMD EPYC, Intel Xeon).", "r²SCAN+rVV10 single point of a slab in our DFT code (270 atoms): 225 s on 60 vCPUs (Intel Xeon).", "r²SCAN+rVV10 single point of a slab in our DFT code, 2 runs (90 to 180 atoms): 56 to 140 s each on 16 vCPUs (Intel Xeon)."]}